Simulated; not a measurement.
{"formula": "CaPd5P", "space_group": "P4/mmm", "property": "plasma frequency and Fermi velocity", "method": {"name": "r²SCAN", "program": "The DFT code and BoltzTraP2 26.3.1", "known_error": "In our tests on 28 metals, its plasma frequencies missed the measured ones by 13% in the median and were mostly too high, most of all in the magnets Fe and FeSn, at 1.7 and 2.6 times the measured."}, "notes": ["BoltzTraP2 interpolated the bands from 440 irreducible k-points. The sums over the Fermi surface are at 300 K, without spin–orbit coupling. The plasma frequency is Drude's, unscreened. All electrons are taken to have one mean free path λ, which isn't calculated. Correlations that make electrons heavier are left out."], "values": {"plasma_frequency_eV": 3.95, "rms_fermi_velocity_1e5_m_per_s": 6.57, "resistivity_times_mean_free_path_1e-16_ohm_m2": 21.7, "lowest_plasma_frequency_eV": 3.8, "highest_plasma_frequency_eV": 4.25, "resistivity_times_mean_free_path_along_best_axis_1e-16_ohm_m2": 17.9, "resistivity_times_mean_free_path_along_worst_axis_1e-16_ohm_m2": 24.4}, "structure": {"cell": {"a": 3.972, "c": 7.143}, "sites": [["Ca", "1a", 0, 0, 0], ["Pd", "1c", 0.5, 0.5, 0], ["Pd", "4i", 0, 0.5, 0.3054], ["P", "1d", 0.5, 0.5, 0.5]], "relaxed_in": "r²SCAN", "starting_structure": "a guess, made by putting other elements into another crystal's structure, and relaxing or resizing it with learned potentials"}, "ground_state": {"method": "r²SCAN", "program": "dft", "energy_above_hull_meV_per_atom": 51, "magnetic_order": "none"}, "notes_on_the_results": {"notes": ["The plasma frequency is 3.80 eV in the ab plane and 4.25 along c, with a root mean square of 3.95. On their own k-mesh, these sums have 0.22 states per eV and atom at the Fermi level.", "The resistivity times λ is 24.4 × 10⁻¹⁶ Ω m² in the ab plane and 17.9 along c, with a harmonic mean of 21.7."]}, "run_times": {"this_property": ["r²SCAN single point with band energies, 2 runs (7 atoms, 384 k-points): 13 s (bands at 75 k-points) and 16 s (bands at 175 k-points) on 4 vCPUs (AMD EPYC).", "r²SCAN single point with band energies, 3 runs (7 atoms, 384 k-points): from 8 s (bands at 320 k-points) to 9 s (bands at 440 k-points) on 16 vCPUs (AMD EPYC), summing to 26 s.", "BoltzTraP2, band interpolation and Boltzmann transport, 3 runs (7 atoms, 4 bands): from 7 s (175 irreducible k-points) to 9 s (440 irreducible k-points) on 4 vCPUs (AMD EPYC), summing to 24 s.", "Together these used 10 vCPU-minutes."]}}